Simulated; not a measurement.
{"material": "Fm-3m GdSb(100) on P-3m1 Bi₄GeTe₇(0001)", "family": "metals on semiconductors and insulators", "design": {"substrate": "Bi4GeTe7", "film": "GdSb", "fit": 1}, "method": "Our DFT code. r²SCAN+rVV10 with PAW at 480 eV and a dipole correction, on two stoichiometric slabs that meet at one interface, in vacuum. A metal's slab is about 12 Å thick, and another's about 18 to 22 Å, or less in the densest crystals. The learned potential PET-MAD, with D3, thins the strained film, relaxes each slab's far face, and searches the placings of a few stored endings. It moves a magnetic metal, and some other magnets, only as a whole, and those thin as a usual metal does. For up to three pairs of endings, DFT then relaxes up to 6 Å on each side of the interface, with the rest of the film rigid, and the same atoms of each slab alone. The values are those of the pair with the highest work of separation less the cost of its two cuts, which is the potential's less what the bare slabs gain in DFT. Band edges are the unstrained bulk crystals' in HSE06, plus spin–orbit shifts from r²SCAN in VASP where an element is as heavy as Cu (in a magnet, only with Se, Br, Te or I). They are lined up by the atoms' potentials in each slab's middle, and followed to the interface along any field there. Where a metal's carriers enter r²SCAN's own bands, they are read just behind the relaxed atoms. The crystals were relaxed once beforehand in VASP's r²SCAN+rVV10, and PET-MAD ranked their faces.", "check_against_measurements": {"summary": "The barriers were compared with published measurements on 249 pairs, whatever face was measured and with a pair's two barriers related by its measured gap, and were 0.45 eV off for electrons and 0.53 for holes (root mean square), with the largest misses on wide gaps. Their differences between two substrates under one metal beat predicting none, though for electrons only narrowly without the gaps of over 5 eV, but those between two metals on one substrate didn't: they were 0.44 eV off against 0.38, though 70% of those measured at 0.2 eV or more had the right sign. The works were compared with those of 62 pairs, mostly from liquid drops on ceramics or glass and then raised by 28% (the median by which the solid metals' calculated surface energies exceed their liquids' measured surface tensions), and were 0.76 J/m² too high on average, most of all on nitrides, SiC and diamond, and their differences were worse than predicting none (1.04 against 0.54 J/m²). The dipole is unchecked. Where two metals' barriers were calculated to differ by 0.65 eV or more, the measured difference was typically a third of that, so a ranking of metals is the calculation's, and may not hold in real contacts. The 25 electron barriers that were calculated at 0.6 eV or less, with 1.5 eV or more for holes, were 0.5 eV too low on average. About a fifth of the library was added after this comparison: most of its magnets, ordered alloys and semimetals, every crystal of over 24 atoms, and those with Pr, Nd or a noble gas. Eleven electron barriers with those metals, seven of them Cr's, were then 0.77 eV off, or 0.43 without Cr on BN, which was 2.2 eV too low. Three more were stopped unfinished.", "properties": {"electron barrier": {"bar": "missed, with an error in a change of substrate of 0.63 eV, against a bar of 0.40 and 1.31 for predicting no change", "least_change_taken_as_resolved": "0.65 eV"}, "hole barrier": {"bar": "missed, with an error in a change of substrate of 0.80 eV, against a bar of 0.40 and 1.71 for predicting no change", "least_change_taken_as_resolved": "0.8 eV"}}, "failed": {"a barrier's change between two metals on one substrate": "an error of 0.44 eV, against a bar of 0.40 and 0.38 for predicting no change", "work of separation": "an error in a change of 1.04 J/m², against a bar of 0.45 and 0.54 for predicting no change"}}, "known_limit": "Against measurements of liquid metals on crystals with a gap, this method's works of separation did worse than predicting no change. They are those of ideal, clean faces, and can be many times the measured ones, above all on diamond, SiC and nitrides. Where our DFT code holds a lanthanide's 4f shell in the core, it uses pslibrary's PAW files with an added f projector. That projector was set by agreement with VASP, so a repeat in VASP isn't wholly independent.", "no_result": "The band edges of bulk Bi₄GeTe₇ couldn't be calculated, so no DFT was run on the interface. The electrons did not reach self-consistency.", "run_times": ["structure search with the learned potential PET-MAD and D3 (112 atoms): 114 s on 16 vCPUs (Intel Xeon).", "r²SCAN+rVV10 potentials and edges of a bulk crystal in our DFT code (12 atoms): 7 s on 16 vCPUs (AMD EPYC).", "HSE06 band edges of a bulk crystal in our DFT code (12 atoms): 29 s on 16 vCPUs (AMD EPYC).", "a step, with no result: 416 s on 16 vCPUs (AMD EPYC)."]}